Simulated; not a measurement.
{"formula": "Ca6Rh5O15", "space_group": "R32", "property": "altermagnetism and spin splitting", "method": {"name": "r²SCAN", "program": "dft", "known_error": "Its classing of a given order agreed with a second analysis for all 137 antiferromagnets in our tests, so it is as sure as the calculated order and structure."}, "notes": ["These values belong to the calculated collinear order, which may well not be the real one, and another order would have others.", "The remaining notes are on the crystal's structure and ground state.", "r²SCAN can choose the wrong magnetic order, or give one to a crystal that really has none."], "caution": "The crystal's structure or ground state is in some doubt; see the notes after the results.", "structure": {"cell": {"a": 9.256, "c": 13.039}, "sites": [["Ca", "9d", 0.6494, 0, 0], ["Ca", "9e", 0.3109, 0, 0.5], ["Rh", "3a", 0, 0, 0], ["Rh", "6c", 0, 0, 0.2021], ["Rh", "6c", 0, 0, 0.3983], ["O", "9e", 0.8344, 0, 0.5], ["O", "18f", 0.0271, 0.1841, 0.7], ["O", "18f", 0.0613, 0.8767, 0.1018]], "relaxed_in": "r²SCAN", "starting_structure": "a guess, made by putting other elements into another crystal's structure, and relaxing or resizing it with learned potentials"}, "values": {"is_altermagnet": false, "largest_spin_moment_within_a_sphere_μB": 0.53}, "ground_state": {"method": "r²SCAN", "program": "dft", "energy_above_hull_meV_per_atom": 79, "magnetic_order": "antiferromagnetic", "kind_of_order_is_decided_in_this_method": false}, "notes_on_the_results": {"notes": ["In the calculated order, spins are parallel out to 5.27 Å, and opposed in 1/3 of the Rh2–Rh2 pairs at 5.42 Å and in 1/3 of the Rh1–Rh2 pairs at 5.61 Å. That leaves out the Rh atoms with smaller moments. An element's sites are numbered as they come in the structure. The real crystal's pattern can be another.", "It isn't an altermagnet, since a translation takes one spin's atoms to the other's, which makes the two spins' bands the same at every k-point. None of the orders that were searched is one.", "The remaining notes are on the crystal's structure and ground state.", "The magnetic order is undecided, since the states that were compared may fill their orbitals differently.", "In its magnetic order, a distortion strains the crystal by up to 0.3% and shifts atoms by up to 0.03 Å, which is averaged out in the structure that is given.", "Without a U, the gap in r²SCAN of a compound with moments on an open d shell can be several times too narrow.", "The ground state leaves out spin–orbit coupling, which is strong on Rh, and can change or remove the moments, and with them the order and any gap."]}}